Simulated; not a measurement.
{"film": "amorphous In–Ga–Zn oxide (In:Ga:Zn = 1:1:2)", "defect": "an added O₂ molecule", "series": "O₂ molecules in amorphous In–Ga–Zn oxide (In:Ga:Zn = 1:1:2), from site to site", "method": "Plane-wave PAW DFT in our DFT code, at the one k-point (¼, ¼, ¼) and at the film's own fixed lattice. r²SCAN found the structures, with the middle of a smooth cutoff at 330 eV in the searches and then at 540 eV. HSE06, DD-PBE0 and HISS are single points at those structures, at 510 eV. DD-PBE0 has 1/ε∞ = 0.28 of exact exchange, by the film's calculated ε∞, and HISS is a double range-separated hybrid. An even number of electrons was relaxed without spin, and then tested for a lower magnetic state in r²SCAN, but not in the hybrids. \"HSE06, relaxed\" is no single point, but has each structure converged again in HSE06. At each charge DFT relaxed starting structures about the site. Where a first round of those gave a form of the wanted sort, with an even number of electrons, a learned potential proposed more. The lowest form of that sort was taken, which needn't be the lowest in the cell. Where hops were searched, it then settled, step by step, into any lower minimum that it reaches with its charge kept, either over less than 0.2 eV or, if that minimum is no hop away, by a way no higher than its lowest hop. The film wasn't annealed about it. The two added O stay bonded: as a molecule at 0, a superoxide at −1 and a peroxide at −2. Unlike other even forms, the molecule was relaxed with spin, as a triplet, and has to keep at least 1.4 of its spin of 2 on its own atoms. Two separate added O may lie lower, and so may the charge −4, as two oxide ions. The first starts lay within about 3.5 Å of the chosen O, and were followed wherever they relaxed to. No dispersion correction was added, which would lower a molecule's energy in the film. Its turning and rattling are treated as harmonic vibrations, which is crude in a wide void. A hop moves the defect by over 1.5 Å, or changes which anions are bonded to each other. It keeps its charge all the way, and in r²SCAN has a barrier back of at least 0.15 eV. Ways on which the charge leaves for a band weren't aimed at, and don't count. A hop may only cross the void that it's in, and leaving that can take several times as much, so the lowest doesn't show how mobile it is. It starts beside its cell's widest void, so the barriers to leaving that are probably higher than those between narrower places. Only the triplet's moves to other voids were aimed at, and at most sites only to those in which the molecule has at least 1.6 of its spin. That shuts out narrow voids, and any where it shares its spin with the film's O. A way counts if it keeps 1.4 at every minimum, though it may have less at a saddle. Splitting, or bonding to the film's O as a singlet, may be easier. A hop's barrier is r²SCAN's highest saddle over the start, with no zero-point energy or correction for images. Where it has several, those within 0.1 eV of that one were tested too, and some lower ones, as where its prefactor is large. Its rate adds the waiting time over any of them that lengthens the wait by a quarter or more in some method. An untested one may still be the slowest. A rate is along that one way, and counts no time in any minimum but the start. A hop's end may fall further. A single hop may be undone, so these aren't the activation energies of diffusion. Climbing-image nudged elastic bands (NEBs) ran towards the likeliest neighbouring minima. A saddle was sought at each hump, and any that converged was relaxed down both sides, until saddles, or NEBs with no hump, joined the two ends, or a few rounds had run. The lowest hops found are given, with each sort of end in turn. Rates are from harmonic transition-state theory with quantum modes and no thermal expansion, times Skodje and Truhlar's tunnelling factor for a parabolic barrier. A prefactor is one saddle's rate divided by exp(−barrier/kT), so it includes the zero-point energy, which the barrier leaves out. Every method's rate has r²SCAN's prefactor, in which any other mode within 15 cm⁻¹ of zero counts as 15. The modes are the whole cell's, at the lower cutoff. Structures and charges are r²SCAN's. A way that was still unjoined after a few rounds of NEBs was dropped, unless those put it under every joined hop, in which case more were run. In, Ga and Zn count as bonded to O, F or N within 2.65, 2.35 and 2.5 Å, and to Cl within 0.35 more. Two anions are bonded within 2.1 Å, or 2.3 with Cl. A metal's count of O leaves out an added O₂. Its bond to O is broken or made if it passes that length by 0.15 Å on both sides.", "film's_making": "The film is modelled by 8 cubic, periodic and stoichiometric cells of 162 atoms, with no surface and no hydrogen of their own. A learned potential cooled each from a melt, at 30 K/ps from 1,900 to 700 K, at no pressure. Most compositions were cooled more slowly, but those like this one then tend to crystallise. r²SCAN relaxed the cells to zero pressure, though a cube keeps a shear stress of about 1 GPa, and aged them: it put a vacancy (neutral, and +2) or a proton at each O, or a hydride beside each metal atom, relaxed, undid that and relaxed again, and kept any form that was over 0.04 eV lower with no O–O or metal–metal bond. A wider search can still find lower ones. A sputtered or ALD film isn't made so, and its structure may differ.", "known_errors": "At 14 sites of seven such defects in two compositions, r²SCAN's search was repeated with about twice the starts and paths. Two, of F and Cl in an O's place, found lower starts and hadn't ended. Of the others' 14 lowest barriers, eight stayed within 0.05 eV, and six fell, by 3 to 23%, so a lower hop is often missed. Converged again in cells four times as large, in r²SCAN at the lower cutoff, 13 barriers moved by 0.06 eV (root mean square; 4% of their mean), and one of them by about 20%. Another, which moves 26 atoms, didn't converge there. At the same structures, 94 r²SCAN barriers, none of them O₂'s, differed in VASP by 0.05 eV (root mean square; 4% of their mean), and the oxide ion's by 9%. Against the RPA at the same structures, 131 barriers of F, Cl, N₂ and the oxide ion differed by 8% in r²SCAN, 4% in HSE06, 5% in DD-PBE0 and 14% in HISS (root mean squares, over their mean of 1.3 eV). These defects' prefactors weren't tested, and nor was the harmonic approximation.", "lab_check": "We know of no measured barrier or rate that is surely this defect's, so these values are unchecked.", "cell": {"atoms": "In18 Ga18 Zn36 O90", "side_Å": 12.8, "film's_density_g/cm³": 5.67}, "site": "cell 6, site 84, an O that was chosen beside its cell's widest void", "charges": [{"charge": "0", "start": {"it_is": "a triplet O₂ molecule", "bonds": ["O–O at 1.216 Å"], "its_anions": [{"atom": "O", "its_metals_(and_how_many_O_each_has)": "none", "Bader_charge_e": -0.05, "spin": 0.91}, {"atom": "O", "its_metals_(and_how_many_O_each_has)": "none", "Bader_charge_e": -0.09, "spin": 0.88}]}, "other_charges'_lowest_forms,_with_electrons_at_the_conduction_edge": {"−1": {"away_Å": 0.8, "over_this_start,_with_that_move_but_no_barrier_eV": {"r²SCAN": -0.68, "HSE06": -0.98, "DD-PBE0": -1.42, "HISS": -1.49, "HSE06, relaxed": -1.0}}, "−2": {"away_Å": 0.2, "over_this_start,_with_that_move_but_no_barrier_eV": {"r²SCAN": -0.71, "HSE06": -1.16, "DD-PBE0": -1.99, "HISS": -2.03, "HSE06, relaxed": -1.22}}}, "search": "12 relaxations at neighbouring places, 5 NEBs and 5 saddles, some of which may be the same", "hops": "None with a converged saddle, and its charge and spin kept all the way, was found within about 3.5 eV, which doesn't show that there is none.", "notes": ["r²SCAN's search found a way at about 3.06 eV on which its charge or spin doesn't stay in place, and which isn't counted.", "In r²SCAN, HSE06, DD-PBE0, HISS and relaxed HSE06, another charge's lowest form lies under this one, so it may sooner change its charge in a film that has free electrons. Doing so in place may take more."]}], "note_on_the_runs": "A run of rough relaxations has up to four, with the time of all and the steps of the longest.", "run_times": ["rough r²SCAN relaxations of a search, in our DFT code, 3 runs (164 atoms): 961 to 1,335 s each on 8 vCPUs (AMD EPYC).", "rough r²SCAN bands, with their saddles and descents, in our DFT code, 5 runs (164 atoms): 994 to 6,555 s each on 8 vCPUs (AMD EPYC, Intel Xeon)."]}